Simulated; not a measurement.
{"series": "Wet etching by OH⁻, with 3 further water molecules: Si–H, with F or SiH₃ on the centre", "what_changes": "the number of SiH₃ groups on the centre", "about": "These values are gathered from the members' own records, and the series may have further members that aren't given here. A pair of members is compared in the methods that have both. The methods disagree on it if two put it in opposite orders, each by more than any stated margin, and it's otherwise too close to tell if one is within that margin. Signs are counted likewise. A percentage is null where the mean size is within the margin. Agreement between methods doesn't show that they're right.", "quantities": [{"quantity": "the free-energy barrier at 25 °C, in kJ/mol, as the largest rise from the separate reactants, their complex or an intermediate", "methods_and_checks": ["Each cluster is a free molecule, whose name gives the bond that breaks after a dash, or as atoms 1 and 2 of its SMILES, and one step's rate isn't a film's etch rate. The functionals' values are def2-TZVPD single points by PySCF 2.15.1, in SMD water unless another continuum is named, on B3LYP-D4's structures, which a learned potential proposed, and with B3LYP-D4's vibrations. Any CCSD(T) is Psi4 1.11's DLPNO, with MP2's correction to the basis limit and ωB97M-V's solvation. The separate reactants are the cluster alone, and the etchant with its waters, each at 1 mol/L but for water, which is pure. Every method's barrier is along the path whose top is the lowest found by ωB97M-V, though it may start from a minimum beside that path, and every method's highest free energy is on that same path, which needn't be the lowest by the other methods. These calculations missed their check against measurements. ωB97M-V's barriers are 13 kJ/mol (17%) off on average for molecules in water, and order 49 of 53 clearly different pairs rightly, but its differences are about as far off as the measured ones are large. Against films' etch rates it's 27 kJ/mol (30%) off for Si, Ge and their compounds, and 44 (54%) too low for metals' oxides. It orders only 24 of 35 clear pairs of films rightly, and wrongly makes nitride faster than silica in dilute HF, and Ge slower than Si in H₂O₂.", "Water's own path also runs in such a bath, so a barrier above water's doesn't mean that this etchant slows the step."], "members": [{"member": "SiF₃–H", "note": "Associative.", "ωB97M-V": 97.7, "PBE0-D3(BJ)": 92.4, "r²SCAN-D4": 78.0, "LC-ωPBE-D3(BJ)": 94.8, "CCSD(T)": 110.1, "ωB97M-V in C-PCM": 109.4}, {"member": "Si(SiH₃)F₂–H", "note": "Associative.", "ωB97M-V": 77.8, "PBE0-D3(BJ)": 62.6, "r²SCAN-D4": 50.2, "LC-ωPBE-D3(BJ)": 79.3, "CCSD(T)": 80.2, "ωB97M-V in C-PCM": 74.2}, {"member": "Si(SiH₃)₂F–H", "note": "Associative.", "ωB97M-V": 52.7, "PBE0-D3(BJ)": 37.6, "r²SCAN-D4": 33.2, "LC-ωPBE-D3(BJ)": 51.5, "CCSD(T)": 53.7, "ωB97M-V in C-PCM": 48.9}, {"member": "Si(SiH₃)₃–H", "note": "Associative.", "ωB97M-V": 76.6, "PBE0-D3(BJ)": 70.6, "r²SCAN-D4": 64.7, "LC-ωPBE-D3(BJ)": 79.0, "CCSD(T)": 88.3, "ωB97M-V in C-PCM": 76.8}], "agreement": {"margin": 4.0, "all methods": {"on_each_member's_sign": {"agree": 4, "disagree": 0}, "on_each_pair's_order": {"agree": 5, "disagree": 0, "too_close_to_tell": 1}}, "PBE0-D3(BJ) against ωB97M-V": {"on_each_member's_sign": {"agree": 4, "disagree": 0}, "on_each_pair's_order": {"agree": 5, "disagree": 0, "too_close_to_tell": 1}, "mean_difference": -10.4, "mean_absolute_difference_as_percent_of_the_mean_size": 13.6, "mean_absolute_difference_in_changes_between_members_as_percent_of_their_mean_size": 28.5}, "r²SCAN-D4 against ωB97M-V": {"on_each_member's_sign": {"agree": 4, "disagree": 0}, "on_each_pair's_order": {"agree": 5, "disagree": 0, "too_close_to_tell": 1}, "mean_difference": -19.7, "mean_absolute_difference_as_percent_of_the_mean_size": 25.8, "mean_absolute_difference_in_changes_between_members_as_percent_of_their_mean_size": 34.7}, "LC-ωPBE-D3(BJ) against ωB97M-V": {"on_each_member's_sign": {"agree": 4, "disagree": 0}, "on_each_pair's_order": {"agree": 5, "disagree": 0, "too_close_to_tell": 1}, "mean_difference": -0.05, "mean_absolute_difference_as_percent_of_the_mean_size": 2.6, "mean_absolute_difference_in_changes_between_members_as_percent_of_their_mean_size": 13.7}, "CCSD(T) against ωB97M-V": {"on_each_member's_sign": {"agree": 4, "disagree": 0}, "on_each_pair's_order": {"agree": 5, "disagree": 0, "too_close_to_tell": 1}, "mean_difference": 6.88, "mean_absolute_difference_as_percent_of_the_mean_size": 9.0, "mean_absolute_difference_in_changes_between_members_as_percent_of_their_mean_size": 31.9}, "ωB97M-V in C-PCM against ωB97M-V": {"on_each_member's_sign": {"agree": 4, "disagree": 0}, "on_each_pair's_order": {"agree": 5, "disagree": 0, "too_close_to_tell": 1}, "mean_difference": 1.13, "mean_absolute_difference_as_percent_of_the_mean_size": 6.3, "mean_absolute_difference_in_changes_between_members_as_percent_of_their_mean_size": 36.9}}}, {"quantity": "the path's highest free energy above the separate reactants at 25 °C, in kJ/mol", "methods_and_checks": ["Each cluster is a free molecule, whose name gives the bond that breaks after a dash, or as atoms 1 and 2 of its SMILES, and one step's rate isn't a film's etch rate. The functionals' values are def2-TZVPD single points by PySCF 2.15.1, in SMD water unless another continuum is named, on B3LYP-D4's structures, which a learned potential proposed, and with B3LYP-D4's vibrations. Any CCSD(T) is Psi4 1.11's DLPNO, with MP2's correction to the basis limit and ωB97M-V's solvation. The separate reactants are the cluster alone, and the etchant with its waters, each at 1 mol/L but for water, which is pure. Every method's barrier is along the path whose top is the lowest found by ωB97M-V, though it may start from a minimum beside that path, and every method's highest free energy is on that same path, which needn't be the lowest by the other methods. These calculations missed their check against measurements. ωB97M-V's barriers are 13 kJ/mol (17%) off on average for molecules in water, and order 49 of 53 clearly different pairs rightly, but its differences are about as far off as the measured ones are large. Against films' etch rates it's 27 kJ/mol (30%) off for Si, Ge and their compounds, and 44 (54%) too low for metals' oxides. It orders only 24 of 35 clear pairs of films rightly, and wrongly makes nitride faster than silica in dilute HF, and Ge slower than Si in H₂O₂.", "Water's own path also runs in such a bath, so a barrier above water's doesn't mean that this etchant slows the step."], "members": [{"member": "SiF₃–H", "ωB97M-V": 32.2, "PBE0-D3(BJ)": 34.3, "r²SCAN-D4": 29.7, "LC-ωPBE-D3(BJ)": 35.1, "CCSD(T)": 40.9, "ωB97M-V in C-PCM": 36.7}, {"member": "Si(SiH₃)F₂–H", "ωB97M-V": 33.6, "PBE0-D3(BJ)": 36.7, "r²SCAN-D4": 32.3, "LC-ωPBE-D3(BJ)": 36.7, "CCSD(T)": 37.0, "ωB97M-V in C-PCM": 39.2}, {"member": "Si(SiH₃)₂F–H", "ωB97M-V": 33.4, "PBE0-D3(BJ)": 37.6, "r²SCAN-D4": 33.2, "LC-ωPBE-D3(BJ)": 37.5, "CCSD(T)": 41.3, "ωB97M-V in C-PCM": 35.0}, {"member": "Si(SiH₃)₃–H", "ωB97M-V": 76.6, "PBE0-D3(BJ)": 70.6, "r²SCAN-D4": 64.7, "LC-ωPBE-D3(BJ)": 79.0, "CCSD(T)": 88.3, "ωB97M-V in C-PCM": 76.8}], "agreement": {"margin": 4.0, "all methods": {"on_each_member's_sign": {"agree": 4, "disagree": 0}, "on_each_pair's_order": {"agree": 3, "disagree": 1, "too_close_to_tell": 2}}, "PBE0-D3(BJ) against ωB97M-V": {"on_each_member's_sign": {"agree": 4, "disagree": 0}, "on_each_pair's_order": {"agree": 3, "disagree": 0, "too_close_to_tell": 3}, "mean_difference": 0.85, "mean_absolute_difference_as_percent_of_the_mean_size": 8.8, "mean_absolute_difference_in_changes_between_members_as_percent_of_their_mean_size": 23.7}, "r²SCAN-D4 against ωB97M-V": {"on_each_member's_sign": {"agree": 4, "disagree": 0}, "on_each_pair's_order": {"agree": 3, "disagree": 0, "too_close_to_tell": 3}, "mean_difference": -3.97, "mean_absolute_difference_as_percent_of_the_mean_size": 9.0, "mean_absolute_difference_in_changes_between_members_as_percent_of_their_mean_size": 27.2}, "LC-ωPBE-D3(BJ) against ωB97M-V": {"on_each_member's_sign": {"agree": 4, "disagree": 0}, "on_each_pair's_order": {"agree": 3, "disagree": 0, "too_close_to_tell": 3}, "mean_difference": 3.13, "mean_absolute_difference_as_percent_of_the_mean_size": 7.1, "mean_absolute_difference_in_changes_between_members_as_percent_of_their_mean_size": 4.0}, "CCSD(T) against ωB97M-V": {"on_each_member's_sign": {"agree": 4, "disagree": 0}, "on_each_pair's_order": {"agree": 3, "disagree": 0, "too_close_to_tell": 3}, "mean_difference": 7.92, "mean_absolute_difference_as_percent_of_the_mean_size": 18.0, "mean_absolute_difference_in_changes_between_members_as_percent_of_their_mean_size": 19.3}, "ωB97M-V in C-PCM against ωB97M-V": {"on_each_member's_sign": {"agree": 4, "disagree": 0}, "on_each_pair's_order": {"agree": 3, "disagree": 0, "too_close_to_tell": 3}, "mean_difference": 2.98, "mean_absolute_difference_as_percent_of_the_mean_size": 6.8, "mean_absolute_difference_in_changes_between_members_as_percent_of_their_mean_size": 14.3}}}]}